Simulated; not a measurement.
{"formula": "HfTaMn4", "space_group": "P-3m1", "property": "magnetic ground state among collinear orders", "method": {"name": "r²SCAN", "program": "dft", "known_error": "On metals of V to Ni other than oxides and halides in our tests, it told rightly whether a magnet has a net moment or is an antiferromagnet in 82 of 96, made strong magnets' net moments 14% too large on average, and gave moments to 13 of 22 that have no magnetic order. Its competing phases and elements may have used any of our builds. Put on one zero, their energies agreed within 0.13 meV per atom in nine of ten, but about one magnetic run in fifty ended in another state."}, "notes": ["The moments are spins alone, and a site's is that within a sphere whose radius is about 0.4 of its atom's shortest bond.", "A label such as Mn1 counts that element's sites, in the structure's order.", "The values with spin–orbit coupling rest on a further run, with no atom moved and the spins started along c. All the others leave it out.", "Plain r²SCAN's moments in the antiferromagnetic metals that we tested were about right where the measured ones are large, but 1 to 2 μB too high where those are about 2 μB or less. Plain r²SCAN also gives moments, small or large, to many metals that have no magnetic order.", "r²SCAN's large moments on Mn made several metals' volumes over 5% too large in our tests."], "caution": "Some of these results are doubtful; see the notes after them.", "structure": {"cell": {"a": 5.056, "c": 8.13}, "sites": [["Hf", "2d", "1/3", "2/3", 0.0716], ["Ta", "2d", "1/3", "2/3", 0.4356], ["Mn", "1a", 0, 0, 0], ["Mn", "1b", 0, 0, 0.5], ["Mn", "6i", 0.1713, 0.8287, 0.7451]], "relaxed_in": "r²SCAN", "starting_structure": "a guess, made by putting other elements into another crystal's structure, and relaxing or resizing it with learned potentials"}, "values": {"magnetic_order": "antiferromagnetic", "kind_of_order_is_decided_in_this_method": true, "net_moment_μB_per_formula_unit": 0.0, "site_moments_μB": {"Hf": [0.16, -0.16], "Ta": [0.11, -0.11], "Mn1": [3.02, -3.02], "Mn2": [2.76, -2.76], "Mn3": [2.94, -2.94, 2.86, -2.86]}, "with_spin_orbit": {"sizes_of_spin_moments_μB": {"Hf": 0.16, "Mn": {"from": 2.76, "to": 3.02}}}, "without_it_on_the_same_k_points": {"sizes_of_spin_moments_μB": {"Hf": 0.16, "Mn": {"from": 2.76, "to": 3.03}}}, "list_of_orders": [{"order": "the ground state's order (spins opposed in all of the Mn2–Mn3 pairs at 2.44 Å, 2/3 of the Mn3–Mn3 pairs at 2.49 Å and none at 4.16 Å)", "energy_meV_per_magnetic_atom": -22}, {"order": "spins opposed in all of the Mn2–Mn3 pairs at 2.44 Å, none of the Mn3–Mn3 pairs at 2.49 Å and none at 4.16 Å", "energy_meV_per_magnetic_atom": 0}, {"order": "spins opposed in 5/6 of the Mn2–Mn3 pairs at 2.44 Å, 1/3 of the Mn3–Mn3 pairs at 2.49 Å and 1/3 at 4.16 Å", "energy_meV_per_magnetic_atom": 24}]}, "ground_state": {"method": "r²SCAN", "program": "dft", "energy_above_hull_meV_per_atom": 7}, "notes_on_the_results": {"notes": ["By their coarse meshes of k-points, the list's energies can be several meV off.", "Spins are opposed in 2/3 of the Mn3–Mn3 pairs at 2.46 Å and in all of the Mn2–Mn3 pairs at 2.49 Å.", "This is the lowest state found from 35 collinear starts. The list's distances and energies, per Mn, are from rougher runs with fewer k-points, on the structure relaxed from parallel spins. With the two compared states relaxed and with the full k-points, this state lies 61 meV per Mn below the state that parallel spins led to. Some spins of a parallel start turned over by themselves, so there is no relaxed parallel state to compare with. The list leaves out further states, from +35 up.", "By our own fit to the orders' energies, the couplings compete. So a non-collinear order, which this search leaves out, may be lower.", "In its magnetic order, a distortion strains the crystal by up to 1.3% and shifts atoms by up to 0.08 Å, which is averaged out in the structure that is given."]}}